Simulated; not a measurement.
{"formula": "K2ZrTeSe2", "space_group": "Cmcm", "property": "Bader charges", "method": {"name": "r²SCAN+rVV10, with Bader's analysis of the density", "program": "our DFT code", "known_error": "In our tests on over 100 crystals, our DFT code's and VASP's mean charges of an element differed by 0.01 e in the median, and by about 0.3 e at most, in perchlorates, where our DFT code's match a calculation with all the electrons."}, "notes": ["A Bader charge is not an oxidation state: in a salt it's usually smaller, and in an alloy it also counts how the atoms share the space.", "Our own script averages the atoms' charges, and gives any maximum of the density on a bond between two like atoms of a non-metal or metalloid to those atoms.", "The values leave out spin–orbit coupling.", "The remaining notes are on the crystal's structure and ground state.", "Without spin–orbit coupling, a narrow gap in r²SCAN+rVV10 of a compound of Sb, Te, Hg or Tl can be too wide as well as too narrow."], "structure": {"cell": {"a": 12.076, "b": 9.294, "c": 7.097}, "sites": [["K", "8g", 0.1663, 0.185, 0.25], ["Zr", "4c", 0, 0.5797, 0.25], ["Te", "4c", 0, 0.8689, 0.25], ["Se", "8e", 0.3492, 0, 0]], "relaxed_in": "r²SCAN+rVV10", "starting_structure": "a guess, made by putting other elements into another crystal's structure, and relaxing or resizing it with learned potentials"}, "values": {"mean_charges_e": {"K": 0.82, "Zr": 1.9, "Te": -1.13, "Se": -1.21}, "mean_basin_volumes_Å3": {"K": 23.3, "Zr": 15.3, "Te": 59.3, "Se": 39.0}}, "ground_state": {"method": "r²SCAN+rVV10", "program": "our DFT code", "energy_above_hull_meV_per_atom": 5, "magnetic_order": "none"}, "notes_on_the_results": {"notes": ["The remaining notes are on the crystal's structure and ground state.", "The crystal's relaxation began in space group C2/c with 12 atoms in the primitive cell, and ended within 0.03 Å of the higher symmetry of space group Cmcm."]}, "run_times": {"this_property": ["Our DFT code, r²SCAN+rVV10 single point with Bader charges (12 atoms, 90 k-points): 14 s on 16 vCPUs (Intel Xeon)."]}}